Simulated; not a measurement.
{"formula": "YSb3O9", "space_group": "P2_1/m", "property": "a calculation that gave no result", "of": {"calculation": "a search for hops corrected by DFT", "settings": {"ion": "O", "by": "vacancy", "directions": 1}}, "method": {"name": "a search for hops corrected by DFT, for the crystal as relaxed in r²SCAN", "program": "UPET 0.3.1, and the DFT code"}, "notes": ["The remaining notes are on the crystal's structure and ground state.", "The gap in r²SCAN is typically 20 to 30% too narrow, by our tests."], "caution": "The crystal's structure or ground state is in some doubt; see the notes after the results.", "structure": {"cell": {"a": 5.32, "b": 7.409, "c": 8.081, "beta": 93.74}, "sites": [["Y", "2e", 0.0338, 0.25, 0.4347], ["Sb", "2a", 0, 0, 0], ["Sb", "4f", 0.4701, 0.0052, 0.6981], ["O", "2e", 0.1157, 0.25, 0.9844], ["O", "2e", 0.3375, 0.25, 0.6557], ["O", "2e", 0.4099, 0.25, 0.3097], ["O", "4f", 0.1444, 0.5615, 0.7797], ["O", "4f", 0.2632, 0.5408, 0.4719], ["O", "4f", 0.3227, 0.5661, 0.1135]], "relaxed_in": "r²SCAN", "starting_structure": "a guess, made by putting other elements into another crystal's structure, and relaxing or resizing it with learned potentials"}, "ground_state": {"method": "r²SCAN", "program": "dft", "energy_above_hull_meV_per_atom": 0, "magnetic_order": "none"}, "notes_on_the_results": {"notes": ["No barrier is given for O by vacancies, since DFT didn't settle the saddle in 10 steps from the learned potential's structure. The search ran in the learned potential PET-MAD, in a supercell of 52 atoms that repeats every 9.1 Å, with the crystal's lattice held. The vacancy is made by removing O²⁻, against a uniform background charge. As the potential relaxes it in this supercell, without DFT, the vacancy is lowest at O6. It is 1.24 eV higher at O1, 1.36 eV higher at O4, 1.92 eV higher at O2 and 2.16 eV higher at O3. In r²SCAN, O1 is the lowest, and O6 is 1.45 eV higher. Energies are counted from the vacancy's lowest form, and the potential's values, in the same supercell, are in brackets. Those values and all of the potential's other figures below come from structures that the potential relaxed and DFT didn't. The potential's figures are counted from its own lowest form, which it puts 1.24 eV below the one that is lowest in r²SCAN. The vacancy's hops calculated in r²SCAN are one from O1 to O6, of 2.77 Å, with its saddle at 2.11 eV (2.04); one from O1 to O6, of 2.76 Å, at 2.37 eV (1.92). DFT's steps broke off before they had settled the saddle at 2.37 eV, so that energy is only the last step's, and is no result. The potential's own energies, on structures that it relaxed and DFT didn't, give 2.04 eV in this supercell. Taken as they stand, DFT's give a path along b at 2.37 eV. That figure comes from a run that broke down, so it is no result. The potential's own figures are also in doubt, since the vacancy's forms shift against each other by 1.43 eV between supercells of 52 and 312 atoms. Within one search, any second potential only recalculates the energies, with no atom moved, and its figures aren't given here.", "The remaining notes are on the crystal's structure and ground state.", "Learned potentials relaxed some other structures of this formula and put them higher, and DFT didn't calculate them, so one may still be lower."]}, "run_times": {"this_calculation": ["The learned potential PET-MAD, relaxations and nudged elastic bands for a vacancy's hops, then single points of the smaller cell in PET-OMat (51 atoms, at least 19 paths, minima and saddles relaxed again with 311 atoms): 78 min on 16 vCPUs (AMD EPYC).", "The learned potential PET-MAD, finite-difference Hessian to precondition DFT's steps, 4 runs (51 atoms): 51 to 65 s each on 4 vCPUs (AMD EPYC), summing to 3.7 min.", "r²SCAN single point, 34 runs (51 atoms, 1 k-point, charged cell): 7 to 17 s each on 4 vCPUs, summing to 6.1 min.", "Together these used 21 vCPU-hours."]}}